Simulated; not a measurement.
{"reaction": "SiH2(CH3)2 + BH3 → SiH3CH3 + BH2CH3", "what": "Exchange of ligands in the gas: CH3 on Si changes places with H on the B of BH3.", "about": "One reaction of two uncharged molecules in the gas. The first is a precursor for atomic layer or chemical vapour deposition, a fragment of one or the product of its earlier exchanges, and the other a co-reactant, etchant, by-product or radical that it may meet. Such reactions run where doses overlap, and are only analogues of those on a surface. The reaction was listed by rule, so the same pair may react faster in another way, and its molecules may never have been made. Each is taken as a monomer, though some, such as BH3 and many of Al's, dimerise. Formulas show which atoms are joined, and no multiple bonds.", "method": {"program": "PySCF 2.15.1, in Gaussian basis sets with density fitting. Elements beyond Kr have scalar-relativistic core potentials, and lighter ones no relativity.", "search": "The learned potential OrbMol-v2 searched each molecule's shapes, conformers and spins. It sought the path from random guesses with the bonds half made, and by drawing the free molecules together, and followed each saddle down on both sides. Isomers of one complex are taken to interconvert freely.", "structures": "The lowest few forms of each molecule and the lowest path's saddles were relaxed in ωB97X-D3(BJ), in def2-TZVP with def2-SVP on C and H. So were that path's intermediates, and the reactants' complex and the deepest one where the potential binds them by over 34 kJ/mol, in one whole spin. That functional also gave the harmonic vibrations (by finite differences), the dipoles, the Mayer bond orders and the Hirshfeld charges, whose free atoms are spherical, spin-restricted Hartree–Fock ones.", "energies": "Single points on those structures in def2-TZVPD, with no counterpoise correction. ωB97M-V is the main method, and each molecule has the spin that is lowest in it. Open shells are unrestricted, and so is a singlet saddle, pair's complex or molecule with a partly filled d shell, where ωB97X-D3(BJ) finds that lower. Those states were tested for stability only in that functional, from which the others start. The d⁰ molecules of Cr, Ru and Os were tested too, unless a doubt says otherwise, but are taken as open shells only where all four functionals prefer that by 8 kJ/mol or more, since exact exchange favours it. Other singlet molecules are restricted and untested. r²SCAN has no exact exchange, and usually puts barriers too low. Spin–orbit coupling is left out, but for the levels of free O, OH and halogen atoms, which are from separate first-order PBE0 runs in our DFT code.", "CCSD(T)": "On restricted Hartree–Fock orbitals with a frozen core, in def2-TZVPP, plus MP2's change on going to def2-QZVPP. It isn't extrapolated to a complete basis. Transition metals' outer s and p shells, and the d shells of Ga to Br and In to I, are correlated in these valence bases with no counterpoise correction, which overbinds their saddles and complexes (by up to 26 kJ/mol, or 39%, in a few tests in MP2).", "thermal_terms": "Ideal gases at 1 bar, of rigid rotors with unscaled harmonic vibrations, each in one conformer. The entropy of modes under about 100 cm⁻¹ is damped by Grimme's formula. All the methods share these terms.", "rates": "Transition-state theory from the free reactants over each saddle, with Eckart's tunnelling. That is in series with their meeting, as hard spheres 5 Å across, and with the products' parting, by detailed balance with such a meeting (or for a single product, with its falling apart at kT/h). They're forward rates, in the limit of high pressure, with any complex in a steady state. An error of 10 kJ/mol changes one eightfold at 300 °C. The shared entropies' error can be tenfold too, and isn't in the spread."}, "known_errors": ["Against measurements on small molecules, ωB97M-V missed three of our five marks. Its reaction enthalpies are off by 7 kJ/mol on average (8%) in 27 cases with no transition metal, which passed, and by 20 (24%) in 14 with one, which missed. Its 16 rates of abstraction are off threefold on average, which passed. Its 12 other rates are off twentyfold, and their changes between like cases by 106%, which missed. The worst are its only two of transition metals: Ti(NMe2)4 with NH3 is ten million times too slow, for no known reason, and Fe(CO)4 with H2, which changes spin, 20,000 times too fast. Its 20 activation energies are off by 7 kJ/mol (42%), which missed. In that order CCSD(T), which lacks that Ti case, is off by 6%, 16%, elevenfold, eightfold and 21%. Four more cases have no calculated rate. Nearly all the rates are of silanes and germanes, and none is of Mo, W, Ru, Rh or Ir, nor of an exchange between centres, a silylation, an addition to an oxo or a transfer of O.", "In 47 random cases with a rate, most of them small, a separate search from other random starts gave one over ten times higher in 1 (2%), by 300,000 times, and over ten times lower in 2.", "DFT refines only the potential's lowest saddle for a stage, unless that fails. "], "molecules": {"SiH2(CH3)2": {"spin": "singlet", "reacting_bonds": ["Si–C 1.87 Å, order 1.10"], "charges_e": ["Si +0.34"], "dipole_D": 0.83, "symmetry_number": 2}, "BH3": {"spin": "singlet", "reacting_bonds": ["B–H 1.20 Å, order 0.98"], "charges_e": ["B +0.18"], "dipole_D": 0.0, "symmetry_number": 6}, "SiH3CH3": {"spin": "singlet", "reacting_bonds": ["Si–H 1.49 Å, order 0.95"], "charges_e": ["Si +0.31"], "dipole_D": 0.83, "symmetry_number": 3}, "BH2CH3": {"spin": "singlet", "reacting_bonds": ["B–C 1.56 Å, order 1.16"], "charges_e": ["B +0.18"], "dipole_D": 0.71, "symmetry_number": 1}}, "reaction_enthalpy_at_298_K_kJ_mol": {"ωB97M-V": -12.8, "PW6B95-D3(BJ)": -15.2, "PBE0-D3(BJ)": -15.5, "r²SCAN-D4": -15.6, "CCSD(T)": -10.4, "range": "5.2 kJ/mol, 37% of their mean size", "signs": "agree"}, "of_which_zero_point_kJ_mol": 1.1, "reaction_entropy_at_298_K_J_mol_K": 18.0, "ωB97M-V_reaction_free_energy_at_1_bar_kJ_mol": {"100 °C": -19.5, "200 °C": -21.2, "300 °C": -22.8, "400 °C": -24.4}, "paths": [{"whole_spin": "singlet", "tries": 128, "path": "The lowest found. A lower one may exist.", "stages": [{"imaginary_mode_cm-1": "229i", "enthalpy_over_the_free_reactants_at_298_K_kJ_mol": {"ωB97M-V": 48.5, "PW6B95-D3(BJ)": 39.1, "PBE0-D3(BJ)": 31.1, "r²SCAN-D4": 36.5, "CCSD(T)": 58.1, "range": "27.0 kJ/mol, 63% of their mean size", "signs": "agree"}, "of_which_zero_point_kJ_mol": 17.0, "entropy_at_298_K_J_mol_K": -147.5, "parting": ["Si–C 2.00 Å, order 0.71", "B–H 1.22 Å, order 0.71"], "forming": ["Si–H 1.94 Å, order 0.22", "B–C 1.87 Å, order 0.51"], "other_bonds_between_the_two": ["Si–B 2.32 Å, order 0.29"], "charge_on_the_first_reactants_atoms_e": 0.21, "structure_Å": "C 0.00 0.00 0.00; H 0.27 0.17 -1.06; H -1.09 0.13 0.09; H 0.51 0.76 0.60; Si 0.46 -1.74 0.49; H -0.68 -2.56 -0.03; H 0.50 -2.08 1.93; C 1.74 -2.77 -0.66; H 1.44 -3.74 -0.24; H 2.77 -2.91 -0.99; H 1.18 -2.56 -1.58; B 2.76 -1.50 0.27; H 3.57 -2.17 0.85; H 3.14 -0.77 -0.61; H 2.10 -0.88 1.08"}], "lowest_complexes_found": [{"what": "the reactants' complex", "enthalpy_over_the_free_reactants_at_298_K_kJ_mol": {"ωB97M-V": -58.1, "PW6B95-D3(BJ)": -67.7, "PBE0-D3(BJ)": -78.0, "r²SCAN-D4": -75.9, "range": "19.9 kJ/mol, 28% of their mean size", "signs": "agree"}, "entropy_at_298_K_J_mol_K": -135.6, "parting": ["Si–C 1.86 Å, order 1.16", "B–H 1.22 Å, order 0.71"], "forming": ["Si–H 2.00 Å, order 0.22", "B–C 3.18 Å, order 0.00"], "other_bonds_between_the_two": ["Si–B 2.20 Å, order 0.33", "H–B 1.29 Å, order 0.44"], "charge_on_the_first_reactants_atoms_e": 0.23}]}], "rates": {"°C": [100, 200, 300, 400], "log10_rate_constant_cm3_per_molecule_and_s": {"ωB97M-V": [-20.9, -19.3, -18.3, -17.5], "PW6B95-D3(BJ)": [-19.6, -18.3, -17.4, -16.8], "PBE0-D3(BJ)": [-18.5, -17.4, -16.7, -16.2], "r²SCAN-D4": [-19.2, -18.0, -17.2, -16.6], "CCSD(T)": [-22.3, -20.4, -19.2, -18.3], "range": [3.8, 3.0, 2.5, 2.1]}, "ωB97M-V_log10_chance_per_collision": [-11.7, -10.2, -9.2, -8.5], "ωB97M-V_limited_at_300_°C_by": "a saddle", "ωB97M-V_tunnelling_factor_at_the_highest_saddle": [1.0, 1.0, 1.0, 1.0]}, "run_times": ["search over shapes, conformers and spins, with the learned potential OrbMol-v2, 4 runs (4 to 11 atoms): 12 to 16 s each on 4 vCPUs (AMD EPYC, Intel Xeon).", "ωB97X-D3(BJ) relaxations and vibrations, and single points in four functionals, in PySCF, 4 runs (4 to 11 atoms): 14 to 129 s each on 4 vCPUs (AMD EPYC, Intel Xeon).", "search for a reaction's path, with the learned potential OrbMol-v2, 2 runs (15 atoms): 328 to 389 s each on 16 vCPUs (AMD EPYC).", "ωB97X-D3(BJ) saddle search and vibrations, and single points in four functionals, in PySCF (15 atoms): 223 s on 8 vCPUs (AMD EPYC).", "ωB97X-D3(BJ) relaxation of a complex, its vibrations, and single points in four functionals, in PySCF (15 atoms): 250 s on 8 vCPUs (AMD EPYC).", "CCSD(T) in a triple-zeta basis, and MP2 in that and a quadruple-zeta one, in PySCF, 2 runs (11 to 15 atoms): 155 to 643 s each on 8 vCPUs (AMD EPYC, Intel Xeon).", "CCSD(T) in a triple-zeta basis, and MP2 in that and a quadruple-zeta one, in PySCF, 3 runs (4 to 8 atoms): 5 to 39 s each on 4 vCPUs (AMD EPYC)."]}